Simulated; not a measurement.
{"formula": "Ba3ScRhO6", "space_group": "R-3c", "property": "Bader charges", "method": {"name": "r²SCAN, with Bader's analysis of the density", "program": "our DFT code", "known_error": "In our tests on over 100 crystals, our DFT code's and VASP's mean charges of an element differed by 0.01 e in the median, and by about 0.3 e at most, in perchlorates, where our DFT code's match a calculation with all the electrons."}, "notes": ["A Bader charge is not an oxidation state: in a salt it's usually smaller, and in an alloy it also counts how the atoms share the space.", "Our own script averages the atoms' charges, and gives any maximum of the density on a bond between two like atoms of a non-metal or metalloid to those atoms.", "The remaining notes are on the crystal's structure and ground state.", "In our tests on compounds of Rh, Ir, Pd, Pt or Au with oxygen or a halogen, the gap in r²SCAN was typically 30 to 50% narrower than HSE06's, which may itself be too wide."], "values": {"mean_charges_e": {"Ba": 1.53, "Sc": 2.01, "Rh": 1.2, "O": -1.3}, "mean_basin_volumes_Å3": {"Ba": 22.5, "Sc": 9.1, "Rh": 11.8, "O": 13.5}}, "structure": {"cell": {"a": 10.203, "c": 11.256}, "sites": [["Ba", "18e", 0.3681, 0, 0.25], ["Sc", "6a", 0, 0, 0.25], ["Rh", "6b", 0, 0, 0], ["O", "36f", 0.0186, 0.1636, 0.3798]], "relaxed_in": "r²SCAN", "starting_structure": "a guess, made by putting other elements into another crystal's structure, and relaxing or resizing it with learned potentials"}, "ground_state": {"method": "r²SCAN", "program": "our DFT code", "energy_above_hull_meV_per_atom": 0, "magnetic_order": "none"}, "run_times": {"this_property": ["Our DFT code, r²SCAN single point with Bader charges (22 atoms, 128 k-points): 21 s on 4 vCPUs (AMD EPYC)."]}}